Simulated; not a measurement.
{"material": "I4/mmm Ba₂ZrO₄(001) on I-42m Cu₂CdGeTe₄(001)", "family": "junctions of semiconductors and insulators", "design": {"substrate": "Cu2CdGeTe4", "film": "Ba2ZrO4", "fit": 1}, "method": "One abrupt interface between two stoichiometric slabs in vacuum, at 0 K, with the film strained to the substrate. Indices are on the axes of each space group's standard setting. Each crystal was relaxed beforehand in r²SCAN+rVV10 in VASP. The learned potential PET-MAD ranked its faces and endings, and with D3 chose the arrangement, and but for magnetic metals and some other magnets set the film's thinning and inner displacements and each slab's far face, which DFT holds as they are. r²SCAN+rVV10 in our DFT code (PAW, 480 eV, dipole correction) relaxed up to 6 Å on each side of the interface, and the same atoms of each slab alone, for up to three pairs of endings. The values are those of the pair with the highest work of separation less the cost of its two cuts, which is the potential's less what the bare slabs gain in DFT. Band edges are those of the unstrained bulk crystals in HSE06, plus any spin–orbit shift from r²SCAN in VASP, lined up by the atoms' potentials in each slab's middle, and followed to the interface along any field there.", "check_against_measurements": {"summary": "The valence offsets were compared with published measurements on 103 pairs, whatever face was measured, and the conduction offsets on 40, many of them derived from measured gaps. They were 0.91 and 0.93 eV off (root mean square). Half of the valence offsets were within 0.38 eV, but 19 missed by over 1 eV, and the worst by 3.9 eV. Sorted afterwards, those with a face that is said to be made neutral by a partly filled plane, or with a warning of a field, did no better than predicting no change, and those with a gap of over 6 eV were about 1.2 eV off. The work and the dipole are unchecked. About a fifth of the library was added after this comparison: most of its magnets, ordered alloys and semimetals, every crystal of over 24 atoms, and those with Pr, Nd or a noble gas.", "properties": {"valence offset": {"bar": "missed, with a mean error in a change of 0.92 eV, against a bar of 0.35 and 1.76 for predicting no change", "least_change_taken_as_resolved": "0.95 eV"}, "conduction offset": {"bar": "missed, with a mean error in a change of 0.70 eV, against a bar of 0.35 and 1.42 for predicting no change", "least_change_taken_as_resolved": "0.95 eV"}}}, "warnings": ["Spin–orbit coupling may close or invert Cu₂CdGeTe₄'s gap, which these edges don't allow for, so they may be out by a few tenths of an eV.", "Nothing tests how far the two crystals would react in time, or whether this interface could be grown. Other faces, endings or oxygen contents can give very different values."], "caution": "Some of these results are doubtful; see the notes after them.", "substrate": {"formula": "Cu2CdGeTe4", "space_group": "I-42m", "lattice_lengths_A": [6.153, 6.153, 11.938], "face": "(001)", "cells_in_the_ending": 1, "outer_planes_before_relaxing": "Cu, Te₂ at 1.3 Å, CdGe at 3.0 Å (the cut goes through a plane of Cu₂, and leaves it partly filled, with Cu)", "on_the_relaxed_bare_face": "each element's outermost atom lies at a depth of 0.0 Å for Cu, 0.1 Å for Te, 1.6 Å for Cd and 1.8 Å for Ge", "hse06_gap_eV": 0.53, "r2scan_rvv10_gap_without_spin_orbit_coupling_eV": 0.16, "spin_orbit_coupling_included": true, "bare_ionisation_energy_eV": 4.84, "bare_electron_affinity_eV": 4.31}, "film": {"formula": "Ba2ZrO4", "space_group": "I4/mmm", "lattice_lengths_A": [4.182, 4.182, 13.431], "face": "(001)", "cells_in_the_ending": 1, "outer_planes_before_relaxing": "BaO, ZrO₂ at 2.1 Å", "on_the_relaxed_bare_face": "each element's outermost atom lies at a depth of 0.0 Å for O, 0.1 Å for Ba and 2.0 Å for Zr", "note": "The lattice lengths are the unstrained crystal's, and the bare levels the strained film's.", "hse06_gap_eV": 4.61, "r2scan_rvv10_gap_without_spin_orbit_coupling_eV": 3.61, "spin_orbit_coupling_included": true, "bare_ionisation_energy_eV": 4.88, "bare_electron_affinity_eV": 0.27}, "fit": "2 cells of Ba₂ZrO₄(001) on 1 of Cu₂CdGeTe₄(001), with [110] along [100], in 37.9 Å² and 74 atoms; the film is strained by +4.0% and +4.0% in the plane and −2.3% along its normal", "values": {"valence_offset_eV": -1.91, "conduction_offset_eV": 2.18, "work_of_separation_J_per_m2": 0.77, "shortest_distance_across_A": 1.9, "interface_dipole_eV": -1.87, "alignment": "straddling (type I), with the lower conduction edge in Cu₂CdGeTe₄ and the higher valence edge in Cu₂CdGeTe₄"}, "standard_errors": {}, "definitions": {"valence_offset_eV": "The film's valence edge less the substrate's.", "conduction_offset_eV": "The film's conduction edge less the substrate's.", "work_of_separation_J_per_m2": "The energy to part the interface into two relaxed slabs, with the film still strained.", "shortest_distance_across_A": "The shortest distance between an atom of the substrate and one of the film.", "interface_dipole_eV": "How far joining raises the film's levels against the substrate's, from where a common vacuum level puts them."}, "search": ["the learned potential PET-MAD, with D3's dispersion, relaxed 32 placings, and has a work of separation of 0.79 J/m² for this one", "Cu₂CdGeTe₄ ends, before relaxing and in one cell of its face, in Cu, Te₂ at 1.3 Å, CdGe at 3.0 Å (the cut goes through a plane of Cu₂, and leaves it partly filled, with Cu)", "Ba₂ZrO₄ ends, before relaxing and in one cell of its face, in BaO, ZrO₂ at 2.1 Å"], "other_endings": [], "bonding": "shortest distance across 1.90 Å (O–Cu, the film's atom first); contacts within 1.17 times their covalent radii and 0.7 Å of both atoms' shortest: O–Cu 2.6 per nm² at 1.90 Å, Ba–Te 10.6 per nm² at 3.69–3.94 Å", "structure": {"cell_A": [[6.153, 0.0, 0.0], [0.0, 6.153, 0.0], [0.0, 0.0, 56.0]], "symbols": "Cu Te Te Cd Ge Te Te Cu Cu Te Te Cd Ge Te Te Cu Cu Te Te Cd Ge Te Te Cu Cu Te Te Cd Ge Te Te Cu O Ba Zr O O Ba O O Ba Zr O O Ba O O Ba Zr O O Ba O O Ba Zr O O Ba O O Ba Zr O O Ba O O Ba Zr O O Ba O", "substrate_atoms": 32, "positions_from_the_learned_potential_A": [[3.08, 0.03, 7.29], [1.26, 4.59, 7.33], [4.93, 1.58, 7.33], [3.07, 3.07, 8.91], [6.15, 6.15, 9.02], [4.67, 4.69, 10.63], [1.47, 1.46, 10.63], [0.0, 3.08, 11.96], [3.08, 0.0, 11.96], [4.53, 1.63, 13.3], [1.63, 4.53, 13.3], [0.0, 0.0, 14.95], [3.08, 3.08, 14.95], [1.63, 1.63, 16.59], [4.53, 4.53, 16.59], [3.08, 0.0, 17.93], [0.0, 3.08, 17.93], [1.45, 4.7, 19.27], [4.7, 1.45, 19.27], [3.08, 3.08, 20.92], [0.0, 0.0, 20.92], [4.7, 4.7, 22.56], [1.45, 1.45, 22.56], [0.0, 3.08, 23.9], [3.08, 0.0, 23.9], [4.55, 1.61, 25.24], [1.61, 4.54, 25.24], [6.15, 6.15, 26.93], [3.06, 3.06, 26.84], [1.75, 1.55, 28.53], [4.45, 4.53, 28.51], [0.0, 3.02, 29.63], [5.75, 2.82, 48.71], [0.01, 0.09, 48.59], [6.02, 3.05, 46.69], [4.38, 1.44, 46.67], [1.34, 1.47, 46.7], [6.01, 6.12, 44.77], [5.86, 2.92, 44.59], [5.97, 6.08, 42.22], [5.97, 3.0, 42.04], [5.97, 6.08, 40.13], [1.35, 1.47, 40.13], [4.43, 1.46, 40.13], [5.97, 3.0, 38.22], [5.97, 6.08, 38.05], [5.75, 2.83, 35.66], [5.93, 6.15, 35.48], [6.0, 3.04, 33.61], [4.42, 1.46, 33.37], [1.34, 1.46, 33.62], [6.13, 6.07, 31.63], [0.0, 3.12, 31.53], [2.68, 5.9, 48.71], [3.09, 3.17, 48.59], [2.94, 6.12, 46.69], [1.31, 4.51, 46.67], [4.41, 4.54, 46.7], [2.94, 3.05, 44.77], [2.78, 5.99, 44.59], [2.89, 3.0, 42.22], [2.89, 6.08, 42.04], [2.89, 3.0, 40.13], [4.43, 4.54, 40.13], [1.35, 4.54, 40.13], [2.89, 6.08, 38.22], [2.89, 3.0, 38.05], [3.03, 6.14, 35.68], [2.97, 3.0, 35.48], [2.92, 6.13, 33.57], [1.32, 4.5, 33.82], [4.45, 4.54, 33.55], [2.9, 3.19, 31.59], [2.54, 5.77, 31.64]], "relaxed_positions_A": [[3.08, 0.03, 7.29], [1.26, 4.59, 7.33], [4.93, 1.58, 7.33], [3.07, 3.07, 8.91], [6.15, 6.15, 9.02], [4.67, 4.69, 10.63], [1.47, 1.46, 10.63], [0.0, 3.08, 11.96], [3.08, 0.0, 11.96], [4.53, 1.63, 13.3], [1.63, 4.53, 13.3], [0.0, 0.0, 14.95], [3.08, 3.08, 14.95], [1.63, 1.63, 16.59], [4.53, 4.53, 16.59], [3.08, 0.0, 17.93], [0.0, 3.08, 17.93], [1.45, 4.7, 19.27], [4.7, 1.45, 19.27], [3.08, 3.08, 20.92], [0.0, 0.0, 20.92], [4.7, 4.7, 22.56], [1.45, 1.45, 22.56], [0.0, 3.08, 23.9], [3.08, 0.0, 23.9], [4.54, 1.61, 25.24], [1.6, 4.54, 25.23], [6.15, 6.14, 26.93], [3.06, 3.07, 26.84], [1.74, 1.56, 28.53], [4.44, 4.53, 28.52], [0.0, 3.03, 29.64], [5.76, 2.84, 48.72], [0.02, 0.11, 48.6], [6.03, 3.06, 46.7], [4.39, 1.45, 46.68], [1.35, 1.48, 46.71], [6.02, 6.14, 44.78], [5.87, 2.93, 44.6], [5.98, 6.1, 42.23], [5.98, 3.02, 42.05], [5.98, 6.1, 40.14], [1.36, 1.48, 40.14], [4.44, 1.48, 40.14], [5.98, 3.02, 38.23], [5.98, 6.09, 38.06], [5.78, 2.85, 35.66], [5.94, 6.16, 35.49], [6.01, 3.05, 33.62], [4.44, 1.48, 33.39], [1.36, 1.48, 33.61], [6.14, 6.07, 31.66], [0.02, 3.16, 31.53], [2.69, 5.92, 48.72], [3.1, 3.18, 48.6], [2.95, 6.14, 46.7], [1.32, 4.53, 46.68], [4.42, 4.56, 46.71], [2.95, 3.06, 44.78], [2.79, 6.01, 44.6], [2.9, 3.02, 42.23], [2.9, 6.1, 42.05], [2.9, 3.02, 40.14], [4.44, 4.56, 40.14], [1.36, 4.55, 40.14], [2.9, 6.1, 38.23], [2.9, 3.02, 38.06], [3.02, 6.14, 35.68], [2.97, 3.02, 35.49], [2.94, 6.14, 33.58], [1.33, 4.52, 33.8], [4.46, 4.56, 33.55], [2.89, 3.19, 31.64], [2.56, 5.79, 31.65]], "largest_force_eV_per_A": 0.059}, "notes_on_the_results": {"known_limit": "Our DFT code often warns that a k-mesh, which is shifted off Γ, lacks the crystal's symmetry. For 107 bulk crystals with that warning, the HSE06 gaps were within 0.1 eV of VASP's. Its effect on the slabs is untested. ", "warnings": ["Cu₂CdGeTe₄'s bare levels, and so the dipole, are those of its partly filled plane, and may be far from a real surface's. So may the line-up, where the crystals hardly bond.", "In the slab of Ba₂ZrO₄, the elements' potentials have shifted from the bulk's by amounts that differ by 0.40 eV, and their mean places its edges.", "Alone, the slab of Cu₂CdGeTe₄ has rearranged, moving an atom of Cu by 1.3 Å. Its bare levels are that slab's, and the work is measured against it."]}, "run_times": ["structure search with the learned potential PET-MAD and D3 (74 atoms): 181 s on 16 vCPUs (AMD EPYC).", "r²SCAN+rVV10 potentials and edges of a bulk crystal in our DFT code, 2 runs (7 to 8 atoms): 7 to 8 s each on 16 vCPUs (AMD EPYC).", "HSE06 band edges of a bulk crystal in our DFT code, 2 runs (7 to 8 atoms): 9 to 37 s each on 16 vCPUs (AMD EPYC).", "r²SCAN+rVV10 relaxation of a slab in our DFT code, 3 runs (32 to 74 atoms): 48 to 1,577 s each on 16 vCPUs (Intel Xeon).", "r²SCAN+rVV10 single point of a slab in our DFT code, 3 runs (32 to 74 atoms): 32 to 209 s each on 16 vCPUs (Intel Xeon)."]}